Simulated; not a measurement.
{"formula": "LuNb3(PO4)6", "space_group": "R3", "property": "band gap", "method": {"name": "HSE06, without phonons or spin–orbit coupling, but for the values that name the coupling", "program": "dft"}, "notes": ["HSE06's band edges were sought on its k-mesh, at points where the ground state's bands lie at or near their edges, and where its own levels pointed to a narrower gap. So a place that symmetry doesn't fix is usually taken from those bands, and is only rough.", "The change that spin–orbit coupling makes to the gap is from HSE06 made self-consistent with it.", "Coordinates of k are in the reciprocal axes of the conventional cell."], "structure": {"cell": {"a": 8.76, "c": 22.382}, "sites": [["Lu", "3a", 0, 0, 0.0002], ["Nb", "3a", 0, 0, 0.221], ["Nb", "3a", 0, 0, 0.5028], ["Nb", "3a", 0, 0, 0.7208], ["P", "9b", 0.0488, 0.3818, 0.7789], ["P", "9b", 0.066, 0.6825, 0.2789], ["O", "9b", 0.0079, 0.1945, 0.4577], ["O", "9b", 0.0277, 0.8361, 0.2719], ["O", "9b", 0.0536, 0.2203, 0.0593], ["O", "9b", 0.0516, 0.2073, 0.7688], ["O", "9b", 0.1573, 0.7242, 0.617], ["O", "9b", 0.1594, 0.4705, 0.8355], ["O", "9b", 0.1678, 0.6884, 0.2225], ["O", "9b", 0.1873, 0.724, 0.3339]], "relaxed_in": "r²SCAN", "starting_structure": "a guess, made by putting other elements into another crystal's structure, and relaxing or resizing it with learned potentials"}, "values": {"band_gap_eV": 4.59, "gap_type": "indirect, but nearly direct", "valence_top_at": "Γ", "conduction_bottom_at": "zone-boundary point k = (0, 0, 1.5)", "least_direct_gap_eV": 4.6, "least_direct_gap_at": "near k = (0.32, −0.24, 0.41)", "band_gap_with_spin_orbit_eV": 4.57, "gap_type_with_spin_orbit": "direct", "valence_top_with_spin_orbit_at": "near k = (0.32, −0.24, 0.41)", "conduction_bottom_with_spin_orbit_at": "near k = (0.32, −0.24, 0.41)", "least_direct_gap_with_spin_orbit_eV": 4.57}, "ground_state": {"method": "r²SCAN", "program": "dft", "energy_above_hull_meV_per_atom": 0, "band_gap_eV": 3.45, "magnetic_order": "none"}, "notes_on_the_results": {"on_the_method": {"known_error": "In our tests on 35 oxides of early transition metals to which it gave over 4 eV, HSE06's gap was always wider than the measured one, mostly an edge of absorption, by 1.0 eV on average."}}, "run_times": {"this_property": ["HSE06 single point with band energies (34 atoms, 16 k-points, bands at 5 k-points): 1.9 min on 16 vCPUs (Intel Xeon).", "r²SCAN+SOC single point with band energies (34 atoms, 16 k-points, with a search for the band edges over many further k-points): 26 s on 16 vCPUs (Intel Xeon).", "HSE06+SOC single point with band energies (34 atoms, 16 k-points, bands at 4 k-points): 4.7 min on 32 vCPUs (AMD EPYC).", "Together these used 3.1 vCPU-hours."]}}